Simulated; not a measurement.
{"formula": "K3NaMgCl6", "space_group": "R-3c", "property": "Bader charges", "method": {"name": "r²SCAN+rVV10, with Bader's analysis of the density", "program": "our DFT code", "known_error": "In our tests on over 100 crystals, our DFT code's and VASP's mean charges of an element differed by 0.01 e in the median, and by about 0.3 e at most, in perchlorates, where our DFT code's match a calculation with all the electrons."}, "notes": ["A Bader charge is not an oxidation state: in a salt it's usually smaller, and in an alloy it also counts how the atoms share the space.", "Our own script averages the atoms' charges, and gives any maximum of the density on a bond between two like atoms of a non-metal or metalloid to those atoms.", "The remaining notes are on the crystal's structure and ground state.", "The gap of a halide in r²SCAN+rVV10 is typically 25 to 35% too narrow, by our tests."], "values": {"mean_charges_e": {"K": 0.86, "Na": 0.88, "Mg": 1.74, "Cl": -0.87}, "mean_basin_volumes_Å3": {"K": 20.5, "Na": 9.5, "Mg": 5.4, "Cl": 33.4}}, "structure": {"cell": {"a": 11.903, "c": 13.74}, "sites": [["K", "18e", 0.3768, 0, 0.25], ["Na", "6a", 0, 0, 0.25], ["Mg", "6b", 0, 0, 0], ["Cl", "36f", 0.0271, 0.1813, 0.3912]], "relaxed_in": "r²SCAN+rVV10", "starting_structure": "a guess, made by putting other elements into another crystal's structure, and relaxing or resizing it with learned potentials"}, "ground_state": {"method": "r²SCAN+rVV10", "program": "our DFT code", "energy_above_hull_meV_per_atom": 0, "magnetic_order": "none"}, "run_times": {"this_property": ["Our DFT code, r²SCAN+rVV10 single point with Bader charges (22 atoms, 108 k-points): 18 s on 16 vCPUs (Intel Xeon)."]}}